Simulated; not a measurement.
{"formula": "ZnZrO3", "space_group": "R-3c", "property": "infrared spectrum", "method": {"name": "r²SCAN, from the harmonic vibrations at Γ and the Born charges", "program": "dft", "known_error": "In our tests of r²SCAN on 200 measured infrared and Raman lines of 41 crystals, half of the frequencies were within 1.6% and nine in ten within 7%, soft ones worst, but no intensity was compared with a measurement."}, "notes": ["By symmetry, the optical modes are A1g + 4Eg, seen in Raman spectra alone; 3A2u + 5Eu, seen in infrared spectra alone; and 2A1u + 3A2g, seen in neither.", "Only a few kinds of bond are examined in naming a mode's motion, so it may also stretch others.", "The lines are at their harmonic, transverse frequencies, and a negative one is imaginary. Stability away from Γ wasn't calculated. Intensities are areas, averaged over directions and for a mole of the formula as it's written. A relative one has the largest as 100, and is null where symmetry forbids the line. Brackets give the direction of the field that is absorbed. Only the main shares of the kinetic energy are given.", "The remaining notes are on the crystal's structure and ground state.", "The gap in r²SCAN is typically 20 to 30% too narrow, by our tests."], "caution": "Some of these results are doubtful; see the notes after them.", "values": {"infrared_active_lines": 8, "strongest_line_cm-1": null, "as_calculated_for_the_unstable_structure": {"strongest_line_cm-1": 399, "its_intensity_km_per_mol": 3094, "total_intensity_km_per_mol": 5853, "highest_polar_longitudinal_frequency_cm-1": 703, "lines": [{"frequency_cm-1": -41, "symmetry": "A2u (∥ c)", "relative_intensity": 10, "raman_active": false, "kinetic_energy": "Zn 58%, O 36%"}, {"frequency_cm-1": 27, "symmetry": "A2g", "relative_intensity": null, "raman_active": false, "kinetic_energy": "Zn 97%"}, {"frequency_cm-1": 132, "symmetry": "Eu (⊥ c)", "relative_intensity": 9, "raman_active": false, "kinetic_energy": "O 84%"}, {"frequency_cm-1": 158, "symmetry": "Eg", "relative_intensity": null, "raman_active": true, "kinetic_energy": "Zn 56%, O 44%"}, {"frequency_cm-1": 166, "symmetry": "Eu (⊥ c)", "relative_intensity": 15, "raman_active": false, "kinetic_energy": "Zr 67%, Zn 18%"}, {"frequency_cm-1": 175, "symmetry": "A2u (∥ c)", "relative_intensity": 23, "raman_active": false, "kinetic_energy": "Zr 47%, O 43%"}, {"frequency_cm-1": 263, "symmetry": "Eg", "relative_intensity": null, "raman_active": true, "kinetic_energy": "O 64%, Zn 36%"}, {"frequency_cm-1": 283, "symmetry": "A1u", "relative_intensity": null, "raman_active": false, "kinetic_energy": "Zr 98%"}, {"frequency_cm-1": 285, "symmetry": "Eu (⊥ c)", "relative_intensity": 2, "raman_active": false, "kinetic_energy": "Zr 81%, Zn 17%"}, {"frequency_cm-1": 357, "symmetry": "A2g", "relative_intensity": null, "raman_active": false, "kinetic_energy": "O 97%"}, {"frequency_cm-1": 399, "symmetry": "Eu (⊥ c)", "relative_intensity": 100, "raman_active": false, "kinetic_energy": "O 83%"}, {"frequency_cm-1": 428, "symmetry": "A2u (∥ c)", "relative_intensity": 29, "raman_active": false, "kinetic_energy": "O 97%"}, {"frequency_cm-1": 515, "symmetry": "Eg", "relative_intensity": null, "raman_active": true, "kinetic_energy": "O 98%"}, {"frequency_cm-1": 536, "symmetry": "Eu (⊥ c)", "relative_intensity": 0, "raman_active": false, "kinetic_energy": "O 93%", "motion": "stretches Zn–O"}, {"frequency_cm-1": 546, "symmetry": "A1u", "relative_intensity": null, "raman_active": false, "kinetic_energy": "O 98%", "motion": "stretches Zn–O"}, {"frequency_cm-1": 548, "symmetry": "A1g", "relative_intensity": null, "raman_active": true, "kinetic_energy": "O 100%", "motion": "stretches Zn–O"}, {"frequency_cm-1": 551, "symmetry": "Eg", "relative_intensity": null, "raman_active": true, "kinetic_energy": "O 93%", "motion": "stretches Zn–O"}, {"frequency_cm-1": 730, "symmetry": "A2g", "relative_intensity": null, "raman_active": false, "kinetic_energy": "O 100%"}]}}, "structure": {"cell": {"a": 5.346, "c": 14.573}, "sites": [["Zn", "6a", 0, 0, 0.25], ["Zr", "6b", 0, 0, 0], ["O", "18e", 0.3575, 0, 0.25]], "relaxed_in": "r²SCAN", "starting_structure": "a guess, made by putting other elements into a known structure and scaling its cell"}, "ground_state": {"method": "r²SCAN", "program": "dft", "energy_above_hull_meV_per_atom": 98, "magnetic_order": "none"}, "notes_on_the_results": {"notes": ["No line or strength counts as a value, since the structure is unstable.", "The Born charges, as means over directions and each element's atoms, are 2.18 for Zn, 5.83 for Zr and −2.67 for O. A line's dipole needn't follow from the mean Born charges, since their principal values run from −4.13 to −1.56 for O.", "An imaginary frequency means that in r²SCAN the crystal would distort along that vibration. Moving the atoms along the vibration at 41i cm⁻¹ would lower the space group to R3c."]}, "run_times": {"this_property": ["r²SCAN DFPT Γ-point phonons, permittivity and Born charges with their ground state (10 atoms, 108 k-points, further k-points of its own for the field's response): 16 s on 16 vCPUs (AMD EPYC)."]}}